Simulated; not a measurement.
{"film": "amorphous In–Ga–Zn oxide (In:Ga:Zn = 2:1:1)", "defect": "an oxygen vacancy", "series": "Oxygen vacancies in amorphous In–Ga–Zn oxide (In:Ga:Zn = 2:1:1), from site to site", "method": "Plane-wave PAW DFT in our DFT code, at the one k-point (¼, ¼, ¼) and at the film's own fixed lattice. r²SCAN found the structures, with the middle of a smooth cutoff at 330 eV in the searches and then at 540 eV. HSE06, DD-PBE0 and HISS are single points at those structures, at 510 eV. DD-PBE0 has 1/ε∞ = 0.267 of exact exchange, by the film's calculated ε∞, and HISS is a double range-separated hybrid. An even number of electrons was relaxed without spin, and then tested for a lower magnetic state in r²SCAN, but in the hybrids only at saddles with a narrow gap. \"HSE06, relaxed\" is no single point, but has each structure converged again in HSE06. At each charge DFT relaxed starting structures about the site, and for a full shell that stayed there a learned potential proposed more. The lowest form at the site was taken, which needn't be the lowest in the cell. Where hops were searched, it then settled, step by step, into any lower minimum that it reaches with its electrons kept, either over less than 0.2 eV or, if that minimum is no hop away, by a way no higher than its lowest hop. Values are for the settled form unless they say otherwise. A vacancy lies at that O site of the perfect film which is left over when all O are matched to those by the least movement, so it can move while trapped electrons stay on some of the same metals. An ionised one often settles at another site, and its main level then includes that move. Annealing, which wasn't done, would let an ionised one find lower sites and the glass close up further about it, and so raise its levels. A hop moves an O or H by over 1.5 Å to another site, or changes what an H is bonded to. It keeps any trapped electrons at every minimum and saddle on its way, and in r²SCAN has a barrier back of at least 0.15 eV. Its barrier is r²SCAN's highest saddle over the start, with no zero-point energy or correction for images. Where it has several, those within 0.1 eV of that one were tested too, and some lower ones, as where its prefactor is large. Its rate adds the waiting time over any of them that lengthens the wait by a quarter or more in some method. An untested one may still be the slowest. A rate is along that one way, and counts no time in any minimum but the start. A hop's end may fall further. A single hop may be undone, so these aren't the activation energies of diffusion. Climbing-image nudged elastic bands (NEBs) ran towards the likeliest neighbouring minima. A saddle was sought at each hump, and any that converged was relaxed down both sides, until saddles, or NEBs with no hump, joined the two ends, or a few rounds had run. The lowest hops found are given, with each sort of end in turn. Rates are from harmonic transition-state theory with quantum modes and no thermal expansion, times Skodje and Truhlar's tunnelling factor for a parabolic barrier. A prefactor is one saddle's rate divided by exp(−barrier/kT), so it includes the zero-point energy, which the barrier leaves out. Every method's rate has r²SCAN's prefactor, in which any other mode within 15 cm⁻¹ of zero counts as 15. The modes are the whole cell's, at the lower cutoff. Structures and charges are r²SCAN's. In, Ga and Zn count as bonded to O within 2.65, 2.35 and 2.5 Å, and to H within 2.45, 2.2 and 2.25. A bond to O is broken or made if it passes that by 0.15 Å on both sides. Coordinates are in Å from the O, the vacant site, the H or the middle of two H.", "film's_making": "The film is modelled by 8 cubic, periodic and stoichiometric cells of 171 atoms, with no surface and no hydrogen of their own. A learned potential cooled each from a melt, at 10 K/ps from 1,900 to 700 K, at no pressure. r²SCAN relaxed the cells to zero pressure, though a cube keeps a shear stress of about 1 GPa, and aged them: it put a vacancy (neutral, and +2) or a proton at each O, or a hydride beside each metal atom, relaxed, undid that and relaxed again, and kept any form that was over 0.04 eV lower with no O–O or metal–metal bond. A wider search can still find lower ones. A sputtered or ALD film isn't made so, and its structure may differ.", "known_errors": "At 34 sites r²SCAN's search was repeated with twice the effort and another seed. Of their 50 lowest barriers, 37 stayed within 0.05 eV. The rest moved by a median of 24%, and three several-fold, mostly as the defect began in another form. At the full cutoff and with opposite finite differences, 12 hops' r²SCAN prefactors moved by 0.08 of a decade (root mean square; 20%), but the harmonic approximation itself wasn't tested. Converged again in cells eight times as large, in r²SCAN at the lower cutoff, 61 barriers moved by 0.10 eV (root mean square; 12% of their mean), and most where the defect rearranges the film widely. Nine more had saddles whose filled level lay over r²SCAN's conduction edge or within 0.3 eV of it, and at least four of those ionised. Even with their electrons kept at the defect, the nine fell by 25% on average (17% in HSE06 at those structures), and two by over 75%. At the same structures, 31 r²SCAN barriers differed in VASP by 0.05 eV (root mean square; 6%). Against the RPA at the same structures, 36 barriers of defects with H were on average 12% lower in r²SCAN, and 7 to 8% in HSE06 and DD-PBE0, while HISS's scattered by 12%. For 24 of bare vacancies, the root mean square difference was 5% in HSE06 and DD-PBE0, 10% in r²SCAN and 14% in HISS. ", "lab_check": "We found no measured barrier or rate that is known to be this defect's, so these values are unchecked. Models of films' anneals and transistors' drift that were built on like calculations have missed their tests against measurements.", "cell": {"atoms": "In36 Ga18 Zn18 O99", "side_Å": 13.11, "film's_density_g/cm³": 6.1}, "site": "cell 7, site 160 (Ga2Zn), an O that was chosen at random, apart from its cell's others", "charges": [{"charge": "+2", "start": {"vacant_O_site_in_the_perfect_film": {"its_metals_(and_how_many_O_each_has)": "Ga at 1.83 Å (4 O), Ga at 1.84 Å (4 O), Zn at 2.03 Å (5 O)", "Bader_charge_e": -1.31, "electron's_potential_energy_over_the_mean_at_O_eV": 0.05}}, "search": "11 relaxations at neighbouring places, 26 NEBs and 28 saddles", "hops": [{"hop": "the vacancy moves", "saddles_on_the_way": 2, "film's_change": {"furthest_move": "O by 1.99 Å", "move_over_0.5_Å": "5 O, 1 In, 1 Zn and 1 Ga", "bonds_broken": "2 In–O, 1 Ga–O and 2 Zn–O", "bonds_made": "3 In–O, 2 Ga–O and 2 Zn–O"}, "saddle": {"its_unstable_mode_moves_most": "O", "moving_O's_metals": "Ga at 1.78 Å (4 O), In at 2.08 Å (5 O)", "atoms_within_3.5_Å_of_the_moving_O_xyz": "O 0.00 0.00 0.00; Ga -0.21 -0.07 -1.77; In 0.00 -1.52 1.41; O -1.18 2.65 -0.34; O 1.44 -0.26 -2.58; O -2.11 -1.88 1.00; O 0.78 1.68 2.37; O -1.47 -1.33 -2.27; Zn -2.71 -1.42 -0.70; Ga 2.88 0.28 -1.51; In 1.93 2.56 0.91; O -0.44 1.66 -2.88; O 2.48 2.02 -1.01; O 3.28 -0.98 -0.29; O 1.79 -1.47 2.58; Ga -2.87 1.97 -0.05", "imaginary_wavenumber_cm⁻¹": 18}, "end": {"metals_about_the_emptied_site": "In2Ga"}, "end_over_the_start_eV": {"r²SCAN": -0.06, "HSE06": -0.04, "DD-PBE0": -0.06, "HISS": -0.07, "HSE06, relaxed": -0.03}, "barrier_eV": {"r²SCAN": 0.52, "HSE06": 0.52, "DD-PBE0": 0.53, "HISS": 0.59, "HSE06, relaxed": 0.55}, "barrier's_range_across_methods": {"eV": 0.07, "percent_of_their_mean": 13}, "zero-point_change_eV": -0.01, "rates": {"100 °C": {"prefactor_THz": 0.44, "log10_of_the_rate_per_second": {"r²SCAN": 4.7, "HSE06": 4.6, "DD-PBE0": 4.5, "HISS": 3.7, "HSE06, relaxed": 4.2}, "range_in_decades": 1.0}, "250 °C": {"prefactor_THz": 0.42, "log10_of_the_rate_per_second": {"r²SCAN": 6.7, "HSE06": 6.6, "DD-PBE0": 6.5, "HISS": 6.0, "HSE06, relaxed": 6.3}, "range_in_decades": 0.7}, "400 °C": {"prefactor_THz": 0.41, "log10_of_the_rate_per_second": {"r²SCAN": 7.8, "HSE06": 7.7, "DD-PBE0": 7.7, "HISS": 7.2, "HSE06, relaxed": 7.5}, "range_in_decades": 0.5}}}, {"hop": "the vacancy moves", "saddles_on_the_way": 2, "film's_change": {"furthest_move": "O by 1.58 Å", "move_over_0.5_Å": "1 O, 1 Ga and 1 In", "bonds_broken": "1 In–O, 2 Ga–O and 1 Zn–O", "bonds_made": "2 In–O, 1 Ga–O and 1 Zn–O"}, "saddle": {"its_unstable_mode_moves_most": "O", "moving_O's_metals": "Ga at 1.79 Å (4 O), Zn at 1.96 Å (4 O), Ga at 2.15 Å (5 O)", "atoms_within_3.5_Å_of_the_moving_O_xyz": "O 0.00 0.00 0.00; Ga 1.72 0.48 -0.01; Zn -0.93 -1.14 1.30; Ga -1.38 -0.60 -1.54; Ga -0.88 1.91 1.48; O -2.08 -1.52 -0.10; O -1.28 1.13 -2.09; O 1.56 2.03 -1.29; O -2.05 0.59 2.01; O 2.45 0.32 1.68; O 0.82 2.69 1.32; O -0.22 -1.43 -2.75; O -0.01 -1.27 2.88; O 3.28 0.07 -0.93", "imaginary_wavenumber_cm⁻¹": 139}, "end": {"metals_about_the_emptied_site": "InGa2Zn"}, "end_over_the_start_eV": {"r²SCAN": 0.24, "HSE06": 0.22, "DD-PBE0": 0.21, "HISS": 0.17, "HSE06, relaxed": 0.25}, "barrier_eV": {"r²SCAN": 0.68, "HSE06": 0.69, "DD-PBE0": 0.69, "HISS": 0.73, "HSE06, relaxed": 0.72}, "barrier's_range_across_methods": {"eV": 0.05, "percent_of_their_mean": 8}, "zero-point_change_eV": -0.01, "rates": {"100 °C": {"prefactor_THz": 0.32, "log10_of_the_rate_per_second": {"r²SCAN": 2.4, "HSE06": 2.2, "DD-PBE0": 2.1, "HISS": 1.7, "HSE06, relaxed": 1.8}, "range_in_decades": 0.7}, "250 °C": {"prefactor_THz": 0.32, "log10_of_the_rate_per_second": {"r²SCAN": 5.0, "HSE06": 4.8, "DD-PBE0": 4.8, "HISS": 4.5, "HSE06, relaxed": 4.6}, "range_in_decades": 0.5}, "400 °C": {"prefactor_THz": 0.32, "log10_of_the_rate_per_second": {"r²SCAN": 6.4, "HSE06": 6.3, "DD-PBE0": 6.3, "HISS": 6.0, "HSE06, relaxed": 6.1}, "range_in_decades": 0.4}}}, {"hop": "the vacancy moves", "saddles_on_the_way": 2, "film's_change": {"furthest_move": "O by 2.46 Å", "move_over_0.5_Å": "9 O, 3 Ga and 1 Zn", "bonds_broken": "1 In–O, 3 Ga–O and 1 Zn–O", "bonds_made": "2 In–O, 3 Ga–O and 2 Zn–O"}, "saddle": {"its_unstable_mode_moves_most": "O", "moving_O's_metals": "Ga at 1.86 Å (4 O), Ga at 2.00 Å (5 O), Zn at 2.00 Å (4 O)", "atoms_within_3.5_Å_of_the_moving_O_xyz": "O 0.00 0.00 0.00; Ga 1.08 1.41 0.56; Ga 0.02 -1.30 -1.52; Zn -1.46 -0.10 1.36; O -2.77 -0.33 0.05; O -1.09 -0.04 -2.59; O -0.79 -2.72 -0.40; Ga -2.44 0.56 -1.51; O 2.56 1.29 -0.58; O 1.87 -1.54 -1.66; O -0.61 -0.07 3.02; O 0.07 2.87 1.27; O 2.10 1.29 2.11; O -1.94 2.33 -1.16; In 0.05 -2.97 1.55; Ga -1.65 2.83 0.76", "imaginary_wavenumber_cm⁻¹": 35}, "end": {"metals_about_the_emptied_site": "In2Ga2"}, "end_over_the_start_eV": {"r²SCAN": 0.91, "HSE06": 0.93, "DD-PBE0": 0.93, "HISS": 0.96, "HSE06, relaxed": 0.93}, "barrier_eV": {"r²SCAN": 1.3, "HSE06": 1.4, "DD-PBE0": 1.41, "HISS": 1.55}, "barrier's_range_across_methods": {"eV": 0.26, "percent_of_their_mean": 18}, "zero-point_change_eV": -0.04, "rates": {"100 °C": {"prefactor_THz": 2.6, "log10_of_the_rate_per_second": {"r²SCAN": -5.1, "HSE06": -6.4, "DD-PBE0": -6.7, "HISS": -8.5}, "range_in_decades": 3.5}, "250 °C": {"prefactor_THz": 2.2, "log10_of_the_rate_per_second": {"r²SCAN": -0.1, "HSE06": -1.1, "DD-PBE0": -1.3, "HISS": -2.6}, "range_in_decades": 2.5}, "400 °C": {"prefactor_THz": 2.1, "log10_of_the_rate_per_second": {"r²SCAN": 2.6, "HSE06": 1.9, "DD-PBE0": 1.7, "HISS": 0.7}, "range_in_decades": 1.9}}, "notes": ["At the saddle, relaxing in HSE06 led to another structure, with a move of 0.6 Å, so that has no value."]}]}, {"charge": "0", "start": {"vacant_O_site_in_the_perfect_film": {"its_metals_(and_how_many_O_each_has)": "Ga at 1.83 Å (4 O), Ga at 1.84 Å (4 O), Zn at 2.03 Å (5 O)", "Bader_charge_e": -1.31, "electron's_potential_energy_over_the_mean_at_O_eV": 0.05}, "trapped_electrons": {"of_the_highest_filled_level": "Ga with 3 O has 18% (and gains 0.58 e), Ga with 3 O has 17% (and gains 0.56 e)", "closest_of_those_metals": "Ga–Ga at 2.63 Å, against 3.32 in the perfect film"}}, "search": "12 relaxations at neighbouring places, 11 NEBs and 15 saddles", "ionising": "It can give electrons to the conduction band. In r²SCAN the lowest such way found has its top 0.35 eV over the start. That is only an upper bound, and has no rate, since the band lies well over its true edge at this k-point.", "hops": "None with a converged saddle and its electrons trapped all the way was found within about 3.5 eV, which doesn't show that there is none."}], "note_on_the_runs": "A run of rough relaxations has up to four, with the time of all and the steps of the longest.", "run_times": ["rough r²SCAN relaxations of a search, in our DFT code, 6 runs (170 atoms): 271 to 513 s each on 8 vCPUs (AMD EPYC).", "rough r²SCAN bands, with their saddles and descents, in our DFT code, 37 runs (170 atoms): 205 to 1,648 s each on 8 vCPUs (AMD EPYC, Intel Xeon).", "r²SCAN saddle search and single point, in our DFT code, 4 runs (170 atoms): 268 to 502 s each on 8 vCPUs (AMD EPYC, Intel Xeon).", "single points in HSE06, DD-PBE0, HISS, with the search for lower states, in our DFT code, 5 runs (170 atoms): 39 to 62 s each on one H200.", "HSE06 saddle search and single point, in our DFT code, 3 runs (170 atoms): 29 to 80 s each on one H200.", "r²SCAN relaxation and single point, in our DFT code, 3 runs (170 atoms): 255 to 296 s each on 8 vCPUs (AMD EPYC, Intel Xeon).", "single points in HSE06, DD-PBE0, HISS, with the search for lower states, in our DFT code (170 atoms): 52 s on one H100.", "HSE06 relaxation and single point, in our DFT code, 3 runs (170 atoms): 27 to 30 s each on one H200.", "the whole cell's rough r²SCAN force constants, by finite differences, in our DFT code, 4 runs (170 atoms): 182 to 201 s each on one H200."]}